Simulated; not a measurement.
{"series": "Adsorption of the chlorosilanes on amorphous SiO₂ with 2.1 OSiMe₃ and 2.1 OH per nm², beyond DFT", "what_changes": "the number of Cl", "about": "These values are gathered from the members' own records, and the series may have further members that aren't given here. A pair of members is compared in the methods that have both. The methods disagree on it if two put it in opposite orders, each by more than any stated margin, and it's otherwise too close to tell if one is within that margin. Signs are counted likewise. A percentage is null where the mean size is within the margin. Agreement between methods doesn't show that they're right.", "quantities": [{"quantity": "adsorption energy, in eV", "methods_and_checks": ["Plane-wave PAW DFT, with one adsorbate in a periodic slab's cell. A learned potential proposed the poses, r²SCAN+rVV10 relaxed the best, and the other functionals took its lowest structure, which they relaxed again on metals and left as it was elsewhere, so another form may be lower in them. Each value is for the lowest structure found in which the adsorbate stays whole, counted from the clean slab and the free adsorbate, and is negative for binding. A member that reacted in every start, or in effect in its lowest structure, is missing. Reactions weren't searched for and no barrier was calculated, so a member with no remark on a lower product may be only metastable too. Members can also differ in their cell, as each one's coverage shows, and unlike surfaces in their slab's thickness and in how fully they're ended. The methods beyond DFT are single points on r²SCAN+rVV10's structures. The RPA takes the whole slab and PBEsol's orbitals, and rSE adds renormalised single excitations. A CCSD(T)-corrected value is RPA+rSE's on the slab, or failing that r²SCAN+rVV10's, plus CCSD(T)'s difference from it on a capped cluster."], "members": [{"member": "SiH4", "note": "0.7 per nm²; no bond to the surface, reaching below the outermost atoms; counted from a metastable form of the clean slab; in r²SCAN+rVV10 its class is unchecked against measurements; its own record has a doubt; in CCSD(T) its class is unchecked against measurements", "CCSD(T)-corrected": -0.31, "RPA+rSE": -0.32, "RPA": -0.2, "r²SCAN+rVV10": -0.31, "rev-vdW-DF2": -0.27, "RPBE-D3": -0.25, "HSE06-D3": -0.39, "ωB97M-V": -0.39}, {"member": "SiCl4", "note": "0.7 per nm²; no bond to the surface, reaching below the outermost atoms; counted from another form of the clean slab, 0.08 eV below its first in r²SCAN+rVV10; in r²SCAN+rVV10 its class is unchecked against measurements; in CCSD(T) its class is unchecked against measurements", "CCSD(T)-corrected": -0.44, "RPA+rSE": -0.44, "RPA": -0.33, "r²SCAN+rVV10": -0.45, "rev-vdW-DF2": -0.38, "RPBE-D3": -0.38, "HSE06-D3": -0.56, "ωB97M-V": -0.52}], "agreement": {"margin": 0.05, "all methods": {"on_each_member's_sign": {"agree": 2, "disagree": 0}, "on_each_pair's_order": {"agree": 1, "disagree": 0}}, "RPA+rSE against CCSD(T)-corrected": {"on_each_member's_sign": {"agree": 2, "disagree": 0}, "on_each_pair's_order": {"agree": 1, "disagree": 0}, "mean_difference": -0.005, "mean_absolute_difference_as_percent_of_the_mean_size": 1.3, "mean_absolute_difference_in_changes_between_members_as_percent_of_their_mean_size": 7.7}, "RPA against CCSD(T)-corrected": {"on_each_member's_sign": {"agree": 2, "disagree": 0}, "on_each_pair's_order": {"agree": 1, "disagree": 0}, "mean_difference": 0.11, "mean_absolute_difference_as_percent_of_the_mean_size": 29.3, "mean_absolute_difference_in_changes_between_members_as_percent_of_their_mean_size": 0.0}, "r²SCAN+rVV10 against CCSD(T)-corrected": {"on_each_member's_sign": {"agree": 2, "disagree": 0}, "on_each_pair's_order": {"agree": 1, "disagree": 0}, "mean_difference": -0.005, "mean_absolute_difference_as_percent_of_the_mean_size": 1.3, "mean_absolute_difference_in_changes_between_members_as_percent_of_their_mean_size": 7.7}, "rev-vdW-DF2 against CCSD(T)-corrected": {"on_each_member's_sign": {"agree": 2, "disagree": 0}, "on_each_pair's_order": {"agree": 1, "disagree": 0}, "mean_difference": 0.05, "mean_absolute_difference_as_percent_of_the_mean_size": 13.3, "mean_absolute_difference_in_changes_between_members_as_percent_of_their_mean_size": 15.4}, "RPBE-D3 against CCSD(T)-corrected": {"on_each_member's_sign": {"agree": 2, "disagree": 0}, "on_each_pair's_order": {"agree": 1, "disagree": 0}, "mean_difference": 0.06, "mean_absolute_difference_as_percent_of_the_mean_size": 16.0, "mean_absolute_difference_in_changes_between_members_as_percent_of_their_mean_size": 0.0}, "HSE06-D3 against CCSD(T)-corrected": {"on_each_member's_sign": {"agree": 2, "disagree": 0}, "on_each_pair's_order": {"agree": 1, "disagree": 0}, "mean_difference": -0.1, "mean_absolute_difference_as_percent_of_the_mean_size": 26.7, "mean_absolute_difference_in_changes_between_members_as_percent_of_their_mean_size": 30.8}, "ωB97M-V against CCSD(T)-corrected": {"on_each_member's_sign": {"agree": 2, "disagree": 0}, "on_each_pair's_order": {"agree": 1, "disagree": 0}, "mean_difference": -0.08, "mean_absolute_difference_as_percent_of_the_mean_size": 21.3, "mean_absolute_difference_in_changes_between_members_as_percent_of_their_mean_size": 0.0}}}]}